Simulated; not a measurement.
{"series": "Single impacts of Ar at 50 eV on bare faces of the class: oxide, along the normal, aimed at a point 0.1 Å from the highest atom", "what_changes": "the material or face, and with it the cell", "about": "These values are gathered from the members' own records, and the series may have further members that aren't given here. A pair of members is compared in the methods that have both. The methods disagree on it if two put it in opposite orders, each by more than any stated margin, and it's otherwise too close to tell if one is within that margin. Signs are counted likewise. A percentage is null where the mean size is within the margin. Agreement between methods doesn't show that they're right.", "quantities": [{"quantity": "the share of its energy that the projectile takes away, in %", "methods_and_checks": ["Each value is from one trajectory of a neutral atom into a slab at rest, by Born–Oppenheimer dynamics in VASP in the functional that is named. It hasn't been checked against measurements. The periodic cells are small, which can change what leaves and the damage. Such cells were tested against much larger ones with Ar, on a learned potential. Where either cell lost an atom off its top, both lost as many in about 70%. The counts of broken bonds differed by 28% of their mean. Bonds are judged by distance."], "members": [{"member": "bare MgO(100)", "note": "In r²SCAN: The Ar is reflected, and keeps 4.76 eV (9.5% of its energy). Nothing else leaves within 380 fs. No bond is left broken or new.", "r²SCAN": 9.5, "PBEsol": 11.6, "RPBE": 14.4}, {"member": "bare amorphous Al₂O₃", "note": "In r²SCAN: The Ar is reflected, and keeps 2.09 eV (4.2% of its energy). Nothing else leaves within 285 fs. Once relaxed, atoms of the slab that have moved by over 1 Å: 1 Al and 2 O (the deepest began 6.5 Å beneath the host's top). The furthest move is 6.51 Å. Bonds between its remaining atoms that are broken: 7 Al–O. New ones: 9 Al–O (1.76 to 2.20 Å). Its own record lists a doubt.", "r²SCAN": 4.2}, {"member": "bare amorphous InGaZnO₄", "note": "In r²SCAN: The Ar hasn't left by the end, when it's 0.2 Å beneath the host's top, with 0.1 eV of kinetic energy. It's going up, with 0.1 eV along the normal. Nothing leaves within 137 fs. Loose when it was stopped, with its fate open: O (1.4 Å above the host's top, going up with 2.8 eV along the normal). The computing time ran out before the impact was over, so the slab wasn't relaxed. The run in r²SCAN was stopped early, at 137 fs. Its own record lists a doubt."}, {"member": "bare monoclinic HfO₂(-111)", "note": "In r²SCAN: The Ar is reflected, and keeps 1.39 eV (2.8% of its energy). Nothing else leaves within 302 fs. Once relaxed, atoms of the slab that have moved by over 1 Å: 3 O (the deepest began 2.5 Å beneath the host's top), of which 2 took a like atom's place. The furthest move is 2.80 Å. Bonds between its remaining atoms that are broken: 3 Hf–O. New ones: 4 Hf–O (2.06 to 2.51 Å).", "r²SCAN": 2.8}]}, {"quantity": "the projectile's greatest depth beneath the host's highest atom, in Å", "methods_and_checks": ["Each value is from one trajectory of a neutral atom into a slab at rest, by Born–Oppenheimer dynamics in VASP in the functional that is named. It hasn't been checked against measurements."], "members": [{"member": "bare MgO(100)", "r²SCAN": 0.25, "PBEsol": 0.63, "RPBE": 0.53}, {"member": "bare amorphous Al₂O₃", "note": "Its own record lists a doubt.", "r²SCAN": 1.26}, {"member": "bare amorphous InGaZnO₄", "note": "The run in r²SCAN was stopped early, at 137 fs. Its own record lists a doubt.", "r²SCAN": 0.37}, {"member": "bare monoclinic HfO₂(-111)", "r²SCAN": 0.05}]}, {"quantity": "the greatest kinetic energy of any of the slab's atoms, in eV", "methods_and_checks": ["Each value is from one trajectory of a neutral atom into a slab at rest, by Born–Oppenheimer dynamics in VASP in the functional that is named. It hasn't been checked against measurements."], "members": [{"member": "bare MgO(100)", "r²SCAN": 19.32, "PBEsol": 20.05, "RPBE": 20.8}, {"member": "bare amorphous Al₂O₃", "note": "Its own record lists a doubt.", "r²SCAN": 25.39}, {"member": "bare amorphous InGaZnO₄", "note": "The run in r²SCAN was stopped early, at 137 fs. Its own record lists a doubt.", "r²SCAN": 33.2}, {"member": "bare monoclinic HfO₂(-111)", "r²SCAN": 20.25}]}, {"quantity": "the potential energy at the step with the greatest force on the projectile, in eV", "methods_and_checks": ["Single points in VASP on structures from one r²SCAN trajectory for each member, counted from the slab at rest and the projectile far away. All the methods share those structures, and what an impact leaves is partly chance, so their agreement doesn't make a jump between members a trend. No such energy has been checked against a measurement."], "members": [{"member": "bare MgO(100)", "r²SCAN": 17.8, "r²SCAN+rVV10": 17.6, "PBEsol": 16.79, "RPBE": 18.19}, {"member": "bare amorphous Al₂O₃", "note": "Its own record lists a doubt.", "r²SCAN": 17.71, "r²SCAN+rVV10": 17.54, "PBEsol": 16.64, "RPBE": 18.02}, {"member": "bare amorphous InGaZnO₄", "note": "The run in r²SCAN was stopped early, at 137 fs. Its own record lists a doubt.", "r²SCAN": 19.64, "r²SCAN+rVV10": 19.47, "PBEsol": 18.52, "RPBE": 20.04}, {"member": "bare monoclinic HfO₂(-111)", "r²SCAN": 23.24, "r²SCAN+rVV10": 23.03, "PBEsol": 22.05, "RPBE": 23.82}], "agreement": {"margin": 0.2, "all methods": {"on_each_member's_sign": {"agree": 4, "disagree": 0}, "on_each_pair's_order": {"agree": 5, "disagree": 0, "too_close_to_tell": 1}}, "r²SCAN+rVV10 against r²SCAN": {"on_each_member's_sign": {"agree": 4, "disagree": 0}, "on_each_pair's_order": {"agree": 5, "disagree": 0, "too_close_to_tell": 1}, "mean_difference": -0.188, "mean_absolute_difference_as_percent_of_the_mean_size": 1.0, "mean_absolute_difference_in_changes_between_members_as_percent_of_their_mean_size": 0.8}, "PBEsol against r²SCAN": {"on_each_member's_sign": {"agree": 4, "disagree": 0}, "on_each_pair's_order": {"agree": 5, "disagree": 0, "too_close_to_tell": 1}, "mean_difference": -1.1, "mean_absolute_difference_as_percent_of_the_mean_size": 5.6, "mean_absolute_difference_in_changes_between_members_as_percent_of_their_mean_size": 3.2}, "RPBE against r²SCAN": {"on_each_member's_sign": {"agree": 4, "disagree": 0}, "on_each_pair's_order": {"agree": 5, "disagree": 0, "too_close_to_tell": 1}, "mean_difference": 0.42, "mean_absolute_difference_as_percent_of_the_mean_size": 2.1, "mean_absolute_difference_in_changes_between_members_as_percent_of_their_mean_size": 4.4}}}, {"quantity": "the lasting energy of the relaxed slab and of all that left it, in eV", "methods_and_checks": ["Single points in VASP on structures from one r²SCAN trajectory for each member, counted from the slab at rest and the projectile far away. All the methods share those structures, and what an impact leaves is partly chance, so their agreement doesn't make a jump between members a trend. No such energy has been checked against a measurement. The periodic cells are small, which can change what leaves and the damage. Such cells were tested against much larger ones with Ar, on a learned potential. Where either cell lost an atom off its top, both lost as many in about 70%. The counts of broken bonds differed by 28% of their mean. Bonds are judged by distance."], "members": [{"member": "bare MgO(100)", "note": "No bond is left broken or new."}, {"member": "bare amorphous Al₂O₃", "note": "Its own record lists a doubt.", "r²SCAN": 4.85, "r²SCAN+rVV10": 4.79, "PBEsol": 4.46, "RPBE": 4.85}, {"member": "bare amorphous InGaZnO₄", "note": "The computing time ran out before the impact was over, so the slab wasn't relaxed. The run in r²SCAN was stopped early, at 137 fs. Its own record lists a doubt."}, {"member": "bare monoclinic HfO₂(-111)", "r²SCAN": 1.41, "r²SCAN+rVV10": 1.42, "PBEsol": 1.24, "RPBE": 1.19}], "agreement": {"margin": 0.3, "all methods": {"on_each_member's_sign": {"agree": 2, "disagree": 0}, "on_each_pair's_order": {"agree": 1, "disagree": 0}}, "r²SCAN+rVV10 against r²SCAN": {"on_each_member's_sign": {"agree": 2, "disagree": 0}, "on_each_pair's_order": {"agree": 1, "disagree": 0}, "mean_difference": -0.025, "mean_absolute_difference_as_percent_of_the_mean_size": 1.1, "mean_absolute_difference_in_changes_between_members_as_percent_of_their_mean_size": 2.0}, "PBEsol against r²SCAN": {"on_each_member's_sign": {"agree": 2, "disagree": 0}, "on_each_pair's_order": {"agree": 1, "disagree": 0}, "mean_difference": -0.28, "mean_absolute_difference_as_percent_of_the_mean_size": 8.9, "mean_absolute_difference_in_changes_between_members_as_percent_of_their_mean_size": 6.4}, "RPBE against r²SCAN": {"on_each_member's_sign": {"agree": 2, "disagree": 0}, "on_each_pair's_order": {"agree": 1, "disagree": 0}, "mean_difference": -0.11, "mean_absolute_difference_as_percent_of_the_mean_size": 3.5, "mean_absolute_difference_in_changes_between_members_as_percent_of_their_mean_size": 6.4}}}]}